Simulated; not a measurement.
{"series": "Thermal ALD from Mo(CO)6 and HCOOH", "what_changes": "the film or its face", "about": "These values are gathered from the members' own records, and the series may have further members that aren't given here. A pair of members is compared in the methods that have both. The methods disagree on it if two put it in opposite orders, each by more than any stated margin, and it's otherwise too close to tell if one is within that margin. Signs are counted likewise. A percentage is null where the mean size is within the margin. Agreement between methods doesn't show that they're right.", "quantities": [{"quantity": "the lowest temperature at which the precursor by itself goes on depositing its metal, or a carbide, nitride, oxide or phosphide of it, in K", "methods_and_checks": ["Our own mean-field simulations of thermal ALD on one face of the film, every 25 °C from 50 to 650 °C, with rate constants from plane-wave DFT: rev-vdW-DF2's structures and vibrations, and each functional's single points. Doses are 10 Pa of the precursor for 2 s and 100 Pa of each co-reactant for 10 s. optB88-vdW is close kin to rev-vdW-DF2, and RPBE has no dispersion, which can give a molecule a false barrier to landing. The model has only the film's own surface and buries free carbon only where a quantity says so, so it can miss the decomposition that ends a real window. It assumes that by-products never return, so that an uphill cycle can run, that a dose of Si or B limits itself, and that just one layer of a compound film can react in a cycle, and mixes freely. It also assumes that H and a co-reactant's own species don't crowd the precursor's, though in DFT's layers they do. Many windows rest on that, so a note gives rev-vdW-DF2's value with shared crowding where it differs. Each cycle has its own list of steps, whose choice can change a carbon-bearing precursor's growth hundreds of times, and decide whether there is any. A full layer can jam, since a step's products need their whole size in it, which can give a false lack of growth. Growth can be very sensitive to those sizes: making one residue 7% smaller cut one cycle's a hundredfold, and giving fragments that differ only in H their own sizes, in place of one, moved some onsets by over 200 K, in several functionals alike. Growth counts as the film's where it's near its composition, the precursor doesn't go on depositing with its residues, and no one foreign solid stays favoured, with over one atom a nm² of its foreign elements on the face, through all the doses (in unlimited growth, the precursor's) of the last cycle, or of most of the last ones where they swing. One usually is after some dose, so a real film may be impure. Growth doesn't count as self-limited where a longer dose of the precursor, or of a co-reactant with Al or Zn, was found to raise the deposit steeply, to several layers. All four functionals put every checked deposition from a halide, a carbonyl or RuO4 too far uphill, by about half of its enthalpy's mean size, so a lack of growth, or etching, may be false even where they agree. This model missed our pass mark against published processes (70% of each outcome right, and temperatures within 50 K, better than guessing their median and 75% in order). So did an earlier version, whose cases guided its changes. It ran at its own doses, on flat faces, and is fitted to no case, but wasn't built blind to any. Growth counted, self-limited or not, at any temperature that the paper tried, unless one foreign solid stayed favoured. The figures are rev-vdW-DF2's. Its new cases are too few for a pass. Of 6 processes that grew the metal, it grew it in 3, but all of those are just old cases with one more dose. In 6 that grew an oxide or a nitride, it grew no metal, but nothing else either. For 7 precursors, its temperatures of decomposition were a mean 219 K from the published ones (42% of the absolute temperature; +162 K with its sign), or 120 K (23%; +40 K) if their carbon can become graphite, against 85 K for guessing their median. Many of the published ones are only upper bounds, and one is disputed. On the old cases, which are no test of the changes, it grew the metal in 19 of the 24 that did (RPBE in 4, and rev-vdW-DF2 in 2 if every adsorbate crowds every other), and wrongly in 3 of the 11 that didn't. It was off by 78 K (16%; +58 K) in 18 lowest reported temperatures of growth, against 47 K for guessing, and by 267 K (50%; +255 K) in 8 of decomposition, or 126 K (24%; +37 K) with graphite, against 86 K. Temperatures outside 50 to 650 °C count as those ends, and without graphite 9 of the 15 precursors didn't decompose below 650 °C. Most of the processes that grew the metal burn the ligands of Ru, Rh or Ir, and none confirms the model's growth from a chloride, or of a silicide or an aluminide. The model also missed our pass mark on published processes for Co, Cu, Ni, Pt, W and four nitrides, with no silicide or aluminide among them. They were listed beforehand, but the model was then changed after runs on closely related cycles, and a few weren't calculated. In rev-vdW-DF2 it grew the metal in 13 of 15 that did (7 if every adsorbate crowds every other, and 4 in RPBE), though two of those were only a Cu precursor's own decomposition. The count stayed at 13 until more of nitrogen's steps were added, which made it 14, but that came after these results had been seen, so the gain is no test. It grew the metal in just 2 of 12 more that had been set aside as poorer tests. It grew a conducting nitride in 2 of 10 that did, and only from 450 °C. Of 28 that gave an oxide, another nitride or nothing, it wrongly grew the conductor in 11 (4 with that crowding), and nothing in 14. With O₂ or O₃ as the only co-reactant, all 12 processes of Co, Cu, Ni and W really gave oxides, but it gave the metal in 7. It was off by a mean 122 K (23% of the absolute temperature; +89 K with its sign) in 11 lowest reported temperatures of growth, most of all on the nitrides, against 79 K for guessing their median. In 11 temperatures of decomposition, many only bounds and none on Cu or Ni, it was off by 264 K (51%; +264 K), or 135 K (26%; +84 K) with graphite, against 66 K. Those figures count as 650 °C the 2 that didn't grow below that, and the 7 that didn't decompose (1 with graphite)."], "members": [{"member": "Mo(110)", "note": "Perhaps lower in RPBE. The precursor's carbon has no sink in the model's main runs, so any that stays shuts the face, and limits the growth by assumption. A lack of deposition by the precursor alone, or a window's upper end, is therefore no sign that it's stable. In the other limit, if its carbon can also become graphite with no barrier, which may be too easy, the precursor alone first goes on depositing at 125 °C in rev-vdW-DF2. Only bare C atoms and chains become graphite, so any other fragments can jam the face, and delay that by over 100 K. Near or below the simulated amounts of O*, DFT's layers rebuild the face or react, so their saturation is unsure, and a real face may go on reacting.", "rev-vdW-DF2": 398.0, "r²SCAN+rVV10": 423.0, "optB88-vdW": 398.0, "RPBE": 323.0}, {"member": "Mo(111)", "note": "At 200 °C in RPBE the deposit rises in step with the precursor's dose, though the precursor alone deposits almost nothing. That run has only the shared steps, and may crowd the precursor's own O, N or Si differently, so either result may be false. The precursor's carbon has no sink in the model's main runs, so any that stays shuts the face, and limits the growth by assumption. A lack of deposition by the precursor alone, or a window's upper end, is therefore no sign that it's stable. In the other limit, if its carbon can also become graphite with no barrier, which may be too easy, the precursor alone first goes on depositing at 100 °C in rev-vdW-DF2. Only bare C atoms and chains become graphite, so any other fragments can jam the face, and delay that by over 100 K. In r²SCAN+rVV10 the equations couldn't be integrated at some temperatures up to 400 °C, which count as giving no growth. Near or below the simulated amounts of O*, DFT's layers rebuild the face or react, so their saturation is unsure, and a real face may go on reacting.", "rev-vdW-DF2": 373.0, "r²SCAN+rVV10": 373.0, "optB88-vdW": 373.0, "RPBE": 498.0}, {"member": "Mo(321)", "note": "Perhaps lower in RPBE. In the model all sites are alike, and each fragment and top has the best place that was found, so on this face every site can act as the step's edge, and the terraces have no paths of their own. The precursor's carbon has no sink in the model's main runs, so any that stays shuts the face, and limits the growth by assumption. A lack of deposition by the precursor alone, or a window's upper end, is therefore no sign that it's stable. In the other limit, if its carbon can also become graphite with no barrier, which may be too easy, the precursor alone first goes on depositing at 100 °C in rev-vdW-DF2. Only bare C atoms and chains become graphite, so any other fragments can jam the face, and delay that by over 100 K. Near or below the simulated amounts of C* and O*, DFT's layers rebuild the face or react, so their saturation is unsure, and a real face may go on reacting.", "rev-vdW-DF2": 373.0, "r²SCAN+rVV10": 423.0, "optB88-vdW": 373.0, "RPBE": 323.0}], "agreement": {"margin": 25.0, "all methods but RPBE": {"on_each_member's_sign": {"agree": 3, "disagree": 0}, "on_each_pair's_order": {"agree": 0, "disagree": 0, "too_close_to_tell": 3}}, "all methods": {"on_each_member's_sign": {"agree": 3, "disagree": 0}, "on_each_pair's_order": {"agree": 0, "disagree": 2, "too_close_to_tell": 1}}, "r²SCAN+rVV10 against rev-vdW-DF2": {"on_each_member's_sign": {"agree": 3, "disagree": 0}, "on_each_pair's_order": {"agree": 0, "disagree": 0, "too_close_to_tell": 3}, "mean_difference": 25.0, "mean_absolute_difference_as_percent_of_the_mean_size": 6.6, "mean_absolute_difference_in_changes_between_members_as_percent_of_their_mean_size": null}, "optB88-vdW against rev-vdW-DF2": {"on_each_member's_sign": {"agree": 3, "disagree": 0}, "on_each_pair's_order": {"agree": 0, "disagree": 0, "too_close_to_tell": 3}, "mean_difference": 0.0, "mean_absolute_difference_as_percent_of_the_mean_size": 0.0, "mean_absolute_difference_in_changes_between_members_as_percent_of_their_mean_size": null}, "RPBE against rev-vdW-DF2": {"on_each_member's_sign": {"agree": 3, "disagree": 0}, "on_each_pair's_order": {"agree": 0, "disagree": 0, "too_close_to_tell": 3}, "mean_difference": 0.0, "mean_absolute_difference_as_percent_of_the_mean_size": 21.9, "mean_absolute_difference_in_changes_between_members_as_percent_of_their_mean_size": null}}}, {"quantity": "the lowest temperature at which one dose of the precursor by itself leaves a C atom a nm² in broken ligands, in K", "methods_and_checks": ["Our own mean-field simulations of thermal ALD on one face of the film, every 25 °C from 50 to 650 °C, with rate constants from plane-wave DFT: rev-vdW-DF2's structures and vibrations, and each functional's single points. Doses are 10 Pa of the precursor for 2 s and 100 Pa of each co-reactant for 10 s. optB88-vdW is close kin to rev-vdW-DF2, and RPBE has no dispersion, which can give a molecule a false barrier to landing. The model has only the film's own surface and buries free carbon only where a quantity says so, so it can miss the decomposition that ends a real window. It assumes that by-products never return, so that an uphill cycle can run, that a dose of Si or B limits itself, and that just one layer of a compound film can react in a cycle, and mixes freely. It also assumes that H and a co-reactant's own species don't crowd the precursor's, though in DFT's layers they do. Many windows rest on that, so a note gives rev-vdW-DF2's value with shared crowding where it differs. Each cycle has its own list of steps, whose choice can change a carbon-bearing precursor's growth hundreds of times, and decide whether there is any. A full layer can jam, since a step's products need their whole size in it, which can give a false lack of growth. Growth can be very sensitive to those sizes: making one residue 7% smaller cut one cycle's a hundredfold, and giving fragments that differ only in H their own sizes, in place of one, moved some onsets by over 200 K, in several functionals alike. Growth counts as the film's where it's near its composition, the precursor doesn't go on depositing with its residues, and no one foreign solid stays favoured, with over one atom a nm² of its foreign elements on the face, through all the doses (in unlimited growth, the precursor's) of the last cycle, or of most of the last ones where they swing. One usually is after some dose, so a real film may be impure. Growth doesn't count as self-limited where a longer dose of the precursor, or of a co-reactant with Al or Zn, was found to raise the deposit steeply, to several layers. All four functionals put every checked deposition from a halide, a carbonyl or RuO4 too far uphill, by about half of its enthalpy's mean size, so a lack of growth, or etching, may be false even where they agree. This model missed our pass mark against published processes (70% of each outcome right, and temperatures within 50 K, better than guessing their median and 75% in order). So did an earlier version, whose cases guided its changes. It ran at its own doses, on flat faces, and is fitted to no case, but wasn't built blind to any. Growth counted, self-limited or not, at any temperature that the paper tried, unless one foreign solid stayed favoured. The figures are rev-vdW-DF2's. Its new cases are too few for a pass. Of 6 processes that grew the metal, it grew it in 3, but all of those are just old cases with one more dose. In 6 that grew an oxide or a nitride, it grew no metal, but nothing else either. For 7 precursors, its temperatures of decomposition were a mean 219 K from the published ones (42% of the absolute temperature; +162 K with its sign), or 120 K (23%; +40 K) if their carbon can become graphite, against 85 K for guessing their median. Many of the published ones are only upper bounds, and one is disputed. On the old cases, which are no test of the changes, it grew the metal in 19 of the 24 that did (RPBE in 4, and rev-vdW-DF2 in 2 if every adsorbate crowds every other), and wrongly in 3 of the 11 that didn't. It was off by 78 K (16%; +58 K) in 18 lowest reported temperatures of growth, against 47 K for guessing, and by 267 K (50%; +255 K) in 8 of decomposition, or 126 K (24%; +37 K) with graphite, against 86 K. Temperatures outside 50 to 650 °C count as those ends, and without graphite 9 of the 15 precursors didn't decompose below 650 °C. Most of the processes that grew the metal burn the ligands of Ru, Rh or Ir, and none confirms the model's growth from a chloride, or of a silicide or an aluminide. The model also missed our pass mark on published processes for Co, Cu, Ni, Pt, W and four nitrides, with no silicide or aluminide among them. They were listed beforehand, but the model was then changed after runs on closely related cycles, and a few weren't calculated. In rev-vdW-DF2 it grew the metal in 13 of 15 that did (7 if every adsorbate crowds every other, and 4 in RPBE), though two of those were only a Cu precursor's own decomposition. The count stayed at 13 until more of nitrogen's steps were added, which made it 14, but that came after these results had been seen, so the gain is no test. It grew the metal in just 2 of 12 more that had been set aside as poorer tests. It grew a conducting nitride in 2 of 10 that did, and only from 450 °C. Of 28 that gave an oxide, another nitride or nothing, it wrongly grew the conductor in 11 (4 with that crowding), and nothing in 14. With O₂ or O₃ as the only co-reactant, all 12 processes of Co, Cu, Ni and W really gave oxides, but it gave the metal in 7. It was off by a mean 122 K (23% of the absolute temperature; +89 K with its sign) in 11 lowest reported temperatures of growth, most of all on the nitrides, against 79 K for guessing their median. In 11 temperatures of decomposition, many only bounds and none on Cu or Ni, it was off by 264 K (51%; +264 K), or 135 K (26%; +84 K) with graphite, against 66 K. Those figures count as 650 °C the 2 that didn't grow below that, and the 7 that didn't decompose (1 with graphite)."], "members": [{"member": "Mo(110)", "note": "The precursor's carbon has no sink in the model's main runs, so any that stays shuts the face, and limits the growth by assumption. A lack of deposition by the precursor alone, or a window's upper end, is therefore no sign that it's stable. In the other limit, if its carbon can also become graphite with no barrier, which may be too easy, the precursor alone first goes on depositing at 125 °C in rev-vdW-DF2. Only bare C atoms and chains become graphite, so any other fragments can jam the face, and delay that by over 100 K. Near or below the simulated amounts of O*, DFT's layers rebuild the face or react, so their saturation is unsure, and a real face may go on reacting.", "rev-vdW-DF2": 473.0, "r²SCAN+rVV10": 523.0, "optB88-vdW": 448.0, "RPBE": 398.0}, {"member": "Mo(111)", "note": "At 200 °C in RPBE the deposit rises in step with the precursor's dose, though the precursor alone deposits almost nothing. That run has only the shared steps, and may crowd the precursor's own O, N or Si differently, so either result may be false. The precursor's carbon has no sink in the model's main runs, so any that stays shuts the face, and limits the growth by assumption. A lack of deposition by the precursor alone, or a window's upper end, is therefore no sign that it's stable. In the other limit, if its carbon can also become graphite with no barrier, which may be too easy, the precursor alone first goes on depositing at 100 °C in rev-vdW-DF2. Only bare C atoms and chains become graphite, so any other fragments can jam the face, and delay that by over 100 K. In r²SCAN+rVV10 the equations couldn't be integrated at some temperatures up to 400 °C, which count as giving no growth. Near or below the simulated amounts of O*, DFT's layers rebuild the face or react, so their saturation is unsure, and a real face may go on reacting.", "rev-vdW-DF2": 373.0, "r²SCAN+rVV10": 373.0, "optB88-vdW": 373.0, "RPBE": 398.0}, {"member": "Mo(321)", "note": "Perhaps lower in RPBE. In the model all sites are alike, and each fragment and top has the best place that was found, so on this face every site can act as the step's edge, and the terraces have no paths of their own. The precursor's carbon has no sink in the model's main runs, so any that stays shuts the face, and limits the growth by assumption. A lack of deposition by the precursor alone, or a window's upper end, is therefore no sign that it's stable. In the other limit, if its carbon can also become graphite with no barrier, which may be too easy, the precursor alone first goes on depositing at 100 °C in rev-vdW-DF2. Only bare C atoms and chains become graphite, so any other fragments can jam the face, and delay that by over 100 K. Near or below the simulated amounts of C* and O*, DFT's layers rebuild the face or react, so their saturation is unsure, and a real face may go on reacting.", "rev-vdW-DF2": 348.0, "r²SCAN+rVV10": 373.0, "optB88-vdW": 348.0, "RPBE": 323.0}], "agreement": {"margin": 25.0, "all methods but RPBE": {"on_each_member's_sign": {"agree": 3, "disagree": 0}, "on_each_pair's_order": {"agree": 2, "disagree": 0, "too_close_to_tell": 1}}, "all methods": {"on_each_member's_sign": {"agree": 3, "disagree": 0}, "on_each_pair's_order": {"agree": 1, "disagree": 0, "too_close_to_tell": 2}}, "r²SCAN+rVV10 against rev-vdW-DF2": {"on_each_member's_sign": {"agree": 3, "disagree": 0}, "on_each_pair's_order": {"agree": 2, "disagree": 0, "too_close_to_tell": 1}, "mean_difference": 25.0, "mean_absolute_difference_as_percent_of_the_mean_size": 6.3, "mean_absolute_difference_in_changes_between_members_as_percent_of_their_mean_size": 40.0}, "optB88-vdW against rev-vdW-DF2": {"on_each_member's_sign": {"agree": 3, "disagree": 0}, "on_each_pair's_order": {"agree": 2, "disagree": 0, "too_close_to_tell": 1}, "mean_difference": -8.33, "mean_absolute_difference_as_percent_of_the_mean_size": 2.1, "mean_absolute_difference_in_changes_between_members_as_percent_of_their_mean_size": 20.0}, "RPBE against rev-vdW-DF2": {"on_each_member's_sign": {"agree": 3, "disagree": 0}, "on_each_pair's_order": {"agree": 1, "disagree": 0, "too_close_to_tell": 2}, "mean_difference": -25.0, "mean_absolute_difference_as_percent_of_the_mean_size": 10.5, "mean_absolute_difference_in_changes_between_members_as_percent_of_their_mean_size": 80.0}}}, {"quantity": "the lowest temperature at which the precursor by itself goes on depositing if its carbon can also become graphite with no barrier, in K", "methods_and_checks": ["Our own mean-field simulations of thermal ALD on one face of the film, every 25 °C from 50 to 650 °C, with rate constants from plane-wave DFT: rev-vdW-DF2's structures and vibrations, and each functional's single points. Doses are 10 Pa of the precursor for 2 s and 100 Pa of each co-reactant for 10 s. optB88-vdW is close kin to rev-vdW-DF2, and RPBE has no dispersion, which can give a molecule a false barrier to landing. The model has only the film's own surface and buries free carbon only where a quantity says so, so it can miss the decomposition that ends a real window. It assumes that by-products never return, so that an uphill cycle can run, that a dose of Si or B limits itself, and that just one layer of a compound film can react in a cycle, and mixes freely. It also assumes that H and a co-reactant's own species don't crowd the precursor's, though in DFT's layers they do. Many windows rest on that, so a note gives rev-vdW-DF2's value with shared crowding where it differs. Each cycle has its own list of steps, whose choice can change a carbon-bearing precursor's growth hundreds of times, and decide whether there is any. A full layer can jam, since a step's products need their whole size in it, which can give a false lack of growth. Growth can be very sensitive to those sizes: making one residue 7% smaller cut one cycle's a hundredfold, and giving fragments that differ only in H their own sizes, in place of one, moved some onsets by over 200 K, in several functionals alike. Growth counts as the film's where it's near its composition, the precursor doesn't go on depositing with its residues, and no one foreign solid stays favoured, with over one atom a nm² of its foreign elements on the face, through all the doses (in unlimited growth, the precursor's) of the last cycle, or of most of the last ones where they swing. One usually is after some dose, so a real film may be impure. Growth doesn't count as self-limited where a longer dose of the precursor, or of a co-reactant with Al or Zn, was found to raise the deposit steeply, to several layers. All four functionals put every checked deposition from a halide, a carbonyl or RuO4 too far uphill, by about half of its enthalpy's mean size, so a lack of growth, or etching, may be false even where they agree. This model missed our pass mark against published processes (70% of each outcome right, and temperatures within 50 K, better than guessing their median and 75% in order). So did an earlier version, whose cases guided its changes. It ran at its own doses, on flat faces, and is fitted to no case, but wasn't built blind to any. Growth counted, self-limited or not, at any temperature that the paper tried, unless one foreign solid stayed favoured. The figures are rev-vdW-DF2's. Its new cases are too few for a pass. Of 6 processes that grew the metal, it grew it in 3, but all of those are just old cases with one more dose. In 6 that grew an oxide or a nitride, it grew no metal, but nothing else either. For 7 precursors, its temperatures of decomposition were a mean 219 K from the published ones (42% of the absolute temperature; +162 K with its sign), or 120 K (23%; +40 K) if their carbon can become graphite, against 85 K for guessing their median. Many of the published ones are only upper bounds, and one is disputed. On the old cases, which are no test of the changes, it grew the metal in 19 of the 24 that did (RPBE in 4, and rev-vdW-DF2 in 2 if every adsorbate crowds every other), and wrongly in 3 of the 11 that didn't. It was off by 78 K (16%; +58 K) in 18 lowest reported temperatures of growth, against 47 K for guessing, and by 267 K (50%; +255 K) in 8 of decomposition, or 126 K (24%; +37 K) with graphite, against 86 K. Temperatures outside 50 to 650 °C count as those ends, and without graphite 9 of the 15 precursors didn't decompose below 650 °C. Most of the processes that grew the metal burn the ligands of Ru, Rh or Ir, and none confirms the model's growth from a chloride, or of a silicide or an aluminide. The model also missed our pass mark on published processes for Co, Cu, Ni, Pt, W and four nitrides, with no silicide or aluminide among them. They were listed beforehand, but the model was then changed after runs on closely related cycles, and a few weren't calculated. In rev-vdW-DF2 it grew the metal in 13 of 15 that did (7 if every adsorbate crowds every other, and 4 in RPBE), though two of those were only a Cu precursor's own decomposition. The count stayed at 13 until more of nitrogen's steps were added, which made it 14, but that came after these results had been seen, so the gain is no test. It grew the metal in just 2 of 12 more that had been set aside as poorer tests. It grew a conducting nitride in 2 of 10 that did, and only from 450 °C. Of 28 that gave an oxide, another nitride or nothing, it wrongly grew the conductor in 11 (4 with that crowding), and nothing in 14. With O₂ or O₃ as the only co-reactant, all 12 processes of Co, Cu, Ni and W really gave oxides, but it gave the metal in 7. It was off by a mean 122 K (23% of the absolute temperature; +89 K with its sign) in 11 lowest reported temperatures of growth, most of all on the nitrides, against 79 K for guessing their median. In 11 temperatures of decomposition, many only bounds and none on Cu or Ni, it was off by 264 K (51%; +264 K), or 135 K (26%; +84 K) with graphite, against 66 K. Those figures count as 650 °C the 2 that didn't grow below that, and the 7 that didn't decompose (1 with graphite)."], "members": [{"member": "Mo(110)", "note": "Perhaps lower in RPBE. The precursor's carbon has no sink in the model's main runs, so any that stays shuts the face, and limits the growth by assumption. A lack of deposition by the precursor alone, or a window's upper end, is therefore no sign that it's stable. In the other limit, if its carbon can also become graphite with no barrier, which may be too easy, the precursor alone first goes on depositing at 125 °C in rev-vdW-DF2. Only bare C atoms and chains become graphite, so any other fragments can jam the face, and delay that by over 100 K. Near or below the simulated amounts of O*, DFT's layers rebuild the face or react, so their saturation is unsure, and a real face may go on reacting.", "rev-vdW-DF2": 398.0, "r²SCAN+rVV10": 423.0, "optB88-vdW": 398.0, "RPBE": 323.0}, {"member": "Mo(111)", "note": "At 200 °C in RPBE the deposit rises in step with the precursor's dose, though the precursor alone deposits almost nothing. That run has only the shared steps, and may crowd the precursor's own O, N or Si differently, so either result may be false. The precursor's carbon has no sink in the model's main runs, so any that stays shuts the face, and limits the growth by assumption. A lack of deposition by the precursor alone, or a window's upper end, is therefore no sign that it's stable. In the other limit, if its carbon can also become graphite with no barrier, which may be too easy, the precursor alone first goes on depositing at 100 °C in rev-vdW-DF2. Only bare C atoms and chains become graphite, so any other fragments can jam the face, and delay that by over 100 K. In r²SCAN+rVV10 the equations couldn't be integrated at some temperatures up to 400 °C, which count as giving no growth. Near or below the simulated amounts of O*, DFT's layers rebuild the face or react, so their saturation is unsure, and a real face may go on reacting.", "rev-vdW-DF2": 373.0, "r²SCAN+rVV10": 373.0, "optB88-vdW": 373.0, "RPBE": 498.0}, {"member": "Mo(321)", "note": "Perhaps lower in RPBE. In the model all sites are alike, and each fragment and top has the best place that was found, so on this face every site can act as the step's edge, and the terraces have no paths of their own. The precursor's carbon has no sink in the model's main runs, so any that stays shuts the face, and limits the growth by assumption. A lack of deposition by the precursor alone, or a window's upper end, is therefore no sign that it's stable. In the other limit, if its carbon can also become graphite with no barrier, which may be too easy, the precursor alone first goes on depositing at 100 °C in rev-vdW-DF2. Only bare C atoms and chains become graphite, so any other fragments can jam the face, and delay that by over 100 K. Near or below the simulated amounts of C* and O*, DFT's layers rebuild the face or react, so their saturation is unsure, and a real face may go on reacting.", "rev-vdW-DF2": 373.0, "r²SCAN+rVV10": 423.0, "optB88-vdW": 373.0, "RPBE": 323.0}], "agreement": {"margin": 25.0, "all methods but RPBE": {"on_each_member's_sign": {"agree": 3, "disagree": 0}, "on_each_pair's_order": {"agree": 0, "disagree": 0, "too_close_to_tell": 3}}, "all methods": {"on_each_member's_sign": {"agree": 3, "disagree": 0}, "on_each_pair's_order": {"agree": 0, "disagree": 2, "too_close_to_tell": 1}}, "r²SCAN+rVV10 against rev-vdW-DF2": {"on_each_member's_sign": {"agree": 3, "disagree": 0}, "on_each_pair's_order": {"agree": 0, "disagree": 0, "too_close_to_tell": 3}, "mean_difference": 25.0, "mean_absolute_difference_as_percent_of_the_mean_size": 6.6, "mean_absolute_difference_in_changes_between_members_as_percent_of_their_mean_size": null}, "optB88-vdW against rev-vdW-DF2": {"on_each_member's_sign": {"agree": 3, "disagree": 0}, "on_each_pair's_order": {"agree": 0, "disagree": 0, "too_close_to_tell": 3}, "mean_difference": 0.0, "mean_absolute_difference_as_percent_of_the_mean_size": 0.0, "mean_absolute_difference_in_changes_between_members_as_percent_of_their_mean_size": null}, "RPBE against rev-vdW-DF2": {"on_each_member's_sign": {"agree": 3, "disagree": 0}, "on_each_pair's_order": {"agree": 0, "disagree": 0, "too_close_to_tell": 3}, "mean_difference": 0.0, "mean_absolute_difference_as_percent_of_the_mean_size": 21.9, "mean_absolute_difference_in_changes_between_members_as_percent_of_their_mean_size": null}}}, {"quantity": "the width of the film's window of self-limited growth up to 400 °C, in K (25 for each temperature in it)", "methods_and_checks": ["Our own mean-field simulations of thermal ALD on one face of the film, every 25 °C from 50 to 650 °C, with rate constants from plane-wave DFT: rev-vdW-DF2's structures and vibrations, and each functional's single points. Doses are 10 Pa of the precursor for 2 s and 100 Pa of each co-reactant for 10 s. optB88-vdW is close kin to rev-vdW-DF2, and RPBE has no dispersion, which can give a molecule a false barrier to landing. The model has only the film's own surface and buries free carbon only where a quantity says so, so it can miss the decomposition that ends a real window. It assumes that by-products never return, so that an uphill cycle can run, that a dose of Si or B limits itself, and that just one layer of a compound film can react in a cycle, and mixes freely. It also assumes that H and a co-reactant's own species don't crowd the precursor's, though in DFT's layers they do. Many windows rest on that, so a note gives rev-vdW-DF2's value with shared crowding where it differs. Each cycle has its own list of steps, whose choice can change a carbon-bearing precursor's growth hundreds of times, and decide whether there is any. A full layer can jam, since a step's products need their whole size in it, which can give a false lack of growth. Growth can be very sensitive to those sizes: making one residue 7% smaller cut one cycle's a hundredfold, and giving fragments that differ only in H their own sizes, in place of one, moved some onsets by over 200 K, in several functionals alike. Growth counts as the film's where it's near its composition, the precursor doesn't go on depositing with its residues, and no one foreign solid stays favoured, with over one atom a nm² of its foreign elements on the face, through all the doses (in unlimited growth, the precursor's) of the last cycle, or of most of the last ones where they swing. One usually is after some dose, so a real film may be impure. Growth doesn't count as self-limited where a longer dose of the precursor, or of a co-reactant with Al or Zn, was found to raise the deposit steeply, to several layers. All four functionals put every checked deposition from a halide, a carbonyl or RuO4 too far uphill, by about half of its enthalpy's mean size, so a lack of growth, or etching, may be false even where they agree. This model missed our pass mark against published processes (70% of each outcome right, and temperatures within 50 K, better than guessing their median and 75% in order). So did an earlier version, whose cases guided its changes. It ran at its own doses, on flat faces, and is fitted to no case, but wasn't built blind to any. Growth counted, self-limited or not, at any temperature that the paper tried, unless one foreign solid stayed favoured. The figures are rev-vdW-DF2's. Its new cases are too few for a pass. Of 6 processes that grew the metal, it grew it in 3, but all of those are just old cases with one more dose. In 6 that grew an oxide or a nitride, it grew no metal, but nothing else either. For 7 precursors, its temperatures of decomposition were a mean 219 K from the published ones (42% of the absolute temperature; +162 K with its sign), or 120 K (23%; +40 K) if their carbon can become graphite, against 85 K for guessing their median. Many of the published ones are only upper bounds, and one is disputed. On the old cases, which are no test of the changes, it grew the metal in 19 of the 24 that did (RPBE in 4, and rev-vdW-DF2 in 2 if every adsorbate crowds every other), and wrongly in 3 of the 11 that didn't. It was off by 78 K (16%; +58 K) in 18 lowest reported temperatures of growth, against 47 K for guessing, and by 267 K (50%; +255 K) in 8 of decomposition, or 126 K (24%; +37 K) with graphite, against 86 K. Temperatures outside 50 to 650 °C count as those ends, and without graphite 9 of the 15 precursors didn't decompose below 650 °C. Most of the processes that grew the metal burn the ligands of Ru, Rh or Ir, and none confirms the model's growth from a chloride, or of a silicide or an aluminide. The model also missed our pass mark on published processes for Co, Cu, Ni, Pt, W and four nitrides, with no silicide or aluminide among them. They were listed beforehand, but the model was then changed after runs on closely related cycles, and a few weren't calculated. In rev-vdW-DF2 it grew the metal in 13 of 15 that did (7 if every adsorbate crowds every other, and 4 in RPBE), though two of those were only a Cu precursor's own decomposition. The count stayed at 13 until more of nitrogen's steps were added, which made it 14, but that came after these results had been seen, so the gain is no test. It grew the metal in just 2 of 12 more that had been set aside as poorer tests. It grew a conducting nitride in 2 of 10 that did, and only from 450 °C. Of 28 that gave an oxide, another nitride or nothing, it wrongly grew the conductor in 11 (4 with that crowding), and nothing in 14. With O₂ or O₃ as the only co-reactant, all 12 processes of Co, Cu, Ni and W really gave oxides, but it gave the metal in 7. It was off by a mean 122 K (23% of the absolute temperature; +89 K with its sign) in 11 lowest reported temperatures of growth, most of all on the nitrides, against 79 K for guessing their median. In 11 temperatures of decomposition, many only bounds and none on Cu or Ni, it was off by 264 K (51%; +264 K), or 135 K (26%; +84 K) with graphite, against 66 K. Those figures count as 650 °C the 2 that didn't grow below that, and the 7 that didn't decompose (1 with graphite)."], "members": [{"member": "Mo(110)", "note": "The precursor's carbon has no sink in the model's main runs, so any that stays shuts the face, and limits the growth by assumption. A lack of deposition by the precursor alone, or a window's upper end, is therefore no sign that it's stable. In the other limit, if its carbon can also become graphite with no barrier, which may be too easy, the precursor alone first goes on depositing at 125 °C in rev-vdW-DF2. Only bare C atoms and chains become graphite, so any other fragments can jam the face, and delay that by over 100 K. Near or below the simulated amounts of O*, DFT's layers rebuild the face or react, so their saturation is unsure, and a real face may go on reacting.", "rev-vdW-DF2": 0.0, "r²SCAN+rVV10": 0.0, "optB88-vdW": 0.0, "RPBE": 0.0}, {"member": "Mo(111)", "note": "At 200 °C in RPBE the deposit rises in step with the precursor's dose, though the precursor alone deposits almost nothing. That run has only the shared steps, and may crowd the precursor's own O, N or Si differently, so either result may be false. The precursor's carbon has no sink in the model's main runs, so any that stays shuts the face, and limits the growth by assumption. A lack of deposition by the precursor alone, or a window's upper end, is therefore no sign that it's stable. In the other limit, if its carbon can also become graphite with no barrier, which may be too easy, the precursor alone first goes on depositing at 100 °C in rev-vdW-DF2. Only bare C atoms and chains become graphite, so any other fragments can jam the face, and delay that by over 100 K. In r²SCAN+rVV10 the equations couldn't be integrated at some temperatures up to 400 °C, which count as giving no growth. At 50 °C in rev-vdW-DF2 the cycles don't settle, but swing, and their mean is given. Such swings need the model's uniform layer, and may not be real. Near or below the simulated amounts of O*, DFT's layers rebuild the face or react, so their saturation is unsure, and a real face may go on reacting.", "rev-vdW-DF2": 0.0, "r²SCAN+rVV10": 0.0, "optB88-vdW": 0.0, "RPBE": 0.0}, {"member": "Mo(321)", "note": "In the model all sites are alike, and each fragment and top has the best place that was found, so on this face every site can act as the step's edge, and the terraces have no paths of their own. The precursor's carbon has no sink in the model's main runs, so any that stays shuts the face, and limits the growth by assumption. A lack of deposition by the precursor alone, or a window's upper end, is therefore no sign that it's stable. In the other limit, if its carbon can also become graphite with no barrier, which may be too easy, the precursor alone first goes on depositing at 100 °C in rev-vdW-DF2. Only bare C atoms and chains become graphite, so any other fragments can jam the face, and delay that by over 100 K. Growth counts as self-limited at 175 to 200 °C in r²SCAN+rVV10; 200 °C in RPBE, though it's unlimited at a lower temperature. Only thresholds tell the two apart, so it may still rise in step with the dose. Near or below the simulated amounts of C* and O*, DFT's layers rebuild the face or react, so their saturation is unsure, and a real face may go on reacting.", "rev-vdW-DF2": 0.0, "r²SCAN+rVV10": 0.0, "optB88-vdW": 0.0, "RPBE": 0.0}], "agreement": {"margin": 25.0, "all methods but RPBE": {"on_each_member's_sign": {"agree": 0, "disagree": 0, "too_close_to_tell": 3}, "on_each_pair's_order": {"agree": 0, "disagree": 0, "too_close_to_tell": 3}}, "all methods": {"on_each_member's_sign": {"agree": 0, "disagree": 0, "too_close_to_tell": 3}, "on_each_pair's_order": {"agree": 0, "disagree": 0, "too_close_to_tell": 3}}, "r²SCAN+rVV10 against rev-vdW-DF2": {"on_each_member's_sign": {"agree": 0, "disagree": 0, "too_close_to_tell": 3}, "on_each_pair's_order": {"agree": 0, "disagree": 0, "too_close_to_tell": 3}, "mean_difference": 0.0, "mean_absolute_difference_as_percent_of_the_mean_size": null, "mean_absolute_difference_in_changes_between_members_as_percent_of_their_mean_size": null}, "optB88-vdW against rev-vdW-DF2": {"on_each_member's_sign": {"agree": 0, "disagree": 0, "too_close_to_tell": 3}, "on_each_pair's_order": {"agree": 0, "disagree": 0, "too_close_to_tell": 3}, "mean_difference": 0.0, "mean_absolute_difference_as_percent_of_the_mean_size": null, "mean_absolute_difference_in_changes_between_members_as_percent_of_their_mean_size": null}, "RPBE against rev-vdW-DF2": {"on_each_member's_sign": {"agree": 0, "disagree": 0, "too_close_to_tell": 3}, "on_each_pair's_order": {"agree": 0, "disagree": 0, "too_close_to_tell": 3}, "mean_difference": 0.0, "mean_absolute_difference_as_percent_of_the_mean_size": null, "mean_absolute_difference_in_changes_between_members_as_percent_of_their_mean_size": null}}}]}